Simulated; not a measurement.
{"formula": "Mg3Cu2Zn", "space_group": "P4/mmm", "property": "Bader charges", "method": {"name": "r²SCAN, with Bader's analysis of the density", "program": "our DFT code", "known_error": "In our tests on over 100 crystals, our DFT code's and VASP's mean charges of an element differed by 0.01 e in the median, and by about 0.3 e at most, in perchlorates, where our DFT code's match a calculation with all the electrons."}, "notes": ["A Bader charge is not an oxidation state: in a salt it's usually smaller, and in an alloy it also counts how the atoms share the space.", "Our own script averages the atoms' charges, and gives any maximum of the density on a bond between two like atoms of a non-metal or metalloid to those atoms.", "Electrons between the atoms, as in an electride, count as an atom's unless the density has a maximum there."], "values": {"mean_charges_e": {"Mg": 1.55, "Cu": -1.63, "Zn": -1.4}, "mean_basin_volumes_Å3": {"Mg": 6.0, "Cu": 25.2, "Zn": 26.7}}, "structure": {"cell": {"a": 3.15, "c": 9.587}, "sites": [["Mg", "1a", 0, 0, 0], ["Mg", "2g", 0, 0, 0.3206], ["Cu", "2h", 0.5, 0.5, 0.1595], ["Zn", "1d", 0.5, 0.5, 0.5]], "relaxed_in": "r²SCAN", "starting_structure": "a guess, made by putting other elements into a known structure and scaling its cell"}, "ground_state": {"method": "r²SCAN", "program": "our DFT code", "energy_above_hull_meV_per_atom": 82, "magnetic_order": "none"}, "run_times": {"this_property": ["Our DFT code, r²SCAN single point with Bader charges (6 atoms, 968 k-points): 11 s on 4 vCPUs (AMD EPYC)."]}}